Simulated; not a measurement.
{"series": "Single impacts of Ar at 15 eV on bare MgO(100), along the normal", "what_changes": "the aim", "about": "These values are gathered from the members' own records, and the series may have further members that aren't given here. A pair of members is compared in the methods that have both. The methods disagree on it if two put it in opposite orders, each by more than any stated margin, and it's otherwise too close to tell if one is within that margin. Signs are counted likewise. A percentage is null where the mean size is within the margin. Agreement between methods doesn't show that they're right.", "quantities": [{"quantity": "the share of its energy that the projectile takes away, in %", "methods_and_checks": ["Each value is from one trajectory of a neutral atom into a slab at rest, by Born–Oppenheimer dynamics in VASP in the functional that is named. It hasn't been checked against measurements. The periodic cells are small, which can change what leaves and the damage. Such cells were tested against much larger ones with Ar, on a learned potential. Where either cell lost an atom off its top, both lost as many in about 70%. The counts of broken bonds differed by 28% of their mean. Bonds are judged by distance."], "members": [{"member": "a point 0.1 Å from the highest Mg atom", "note": "In r²SCAN: The Ar is reflected, and keeps 3.33 eV (22.2% of its energy). Nothing else leaves within 217 fs. No bond is left broken or new. Its own record lists a doubt.", "r²SCAN": 22.2}, {"member": "a point 0.1 Å from the highest atom, which is O", "note": "In r²SCAN: The Ar is reflected, and keeps 3.75 eV (25.0% of its energy). Nothing else leaves within 205 fs. No bond is left broken or new. Its own record lists a doubt.", "r²SCAN": 25.0}, {"member": "a point 0.1 Å from the middle of the widest gap between the top atoms", "note": "In r²SCAN: The Ar is reflected, and keeps 5.04 eV (33.6% of its energy). Nothing else leaves within 230 fs. No bond is left broken or new. Its own record lists a doubt.", "r²SCAN": 33.6}, {"member": "point 1 of an evenly scattered sequence", "note": "In r²SCAN: The Ar is reflected, and keeps 4.01 eV (26.7% of its energy). Nothing else leaves within 238 fs. No bond is left broken or new. Its own record lists a doubt.", "r²SCAN": 26.7}]}, {"quantity": "the projectile's greatest depth beneath the host's highest atom, in Å", "methods_and_checks": ["Each value is from one trajectory of a neutral atom into a slab at rest, by Born–Oppenheimer dynamics in VASP in the functional that is named. It hasn't been checked against measurements."], "members": [{"member": "a point 0.1 Å from the highest Mg atom", "note": "Its own record lists a doubt.", "r²SCAN": -1.16}, {"member": "a point 0.1 Å from the highest atom, which is O", "note": "Its own record lists a doubt.", "r²SCAN": -1.0}, {"member": "a point 0.1 Å from the middle of the widest gap between the top atoms", "note": "Its own record lists a doubt.", "r²SCAN": -0.73}, {"member": "point 1 of an evenly scattered sequence", "note": "Its own record lists a doubt.", "r²SCAN": -0.85}]}, {"quantity": "the greatest kinetic energy of any of the slab's atoms, in eV", "methods_and_checks": ["Each value is from one trajectory of a neutral atom into a slab at rest, by Born–Oppenheimer dynamics in VASP in the functional that is named. It hasn't been checked against measurements."], "members": [{"member": "a point 0.1 Å from the highest Mg atom", "note": "Its own record lists a doubt.", "r²SCAN": 6.87}, {"member": "a point 0.1 Å from the highest atom, which is O", "note": "Its own record lists a doubt.", "r²SCAN": 4.53}, {"member": "a point 0.1 Å from the middle of the widest gap between the top atoms", "note": "Its own record lists a doubt.", "r²SCAN": 1.72}, {"member": "point 1 of an evenly scattered sequence", "note": "Its own record lists a doubt.", "r²SCAN": 3.32}]}, {"quantity": "the potential energy at the step with the greatest force on the projectile, in eV", "methods_and_checks": ["Single points in VASP on structures from one r²SCAN trajectory for each member, counted from the slab at rest and the projectile far away. All the methods share those structures, and what an impact leaves is partly chance, so their agreement doesn't make a jump between members a trend. No such energy has been checked against a measurement."], "members": [{"member": "a point 0.1 Å from the highest Mg atom", "note": "Its own record lists a doubt.", "r²SCAN": 7.4, "r²SCAN+rVV10": 7.24, "PBEsol": 7.07, "RPBE": 8.07}, {"member": "a point 0.1 Å from the highest atom, which is O", "note": "Its own record lists a doubt.", "r²SCAN": 6.1, "r²SCAN+rVV10": 5.95, "PBEsol": 5.75, "RPBE": 6.56}, {"member": "a point 0.1 Å from the middle of the widest gap between the top atoms", "note": "Its own record lists a doubt.", "r²SCAN": 8.15, "r²SCAN+rVV10": 7.97, "PBEsol": 7.69, "RPBE": 8.89}, {"member": "point 1 of an evenly scattered sequence", "note": "Its own record lists a doubt.", "r²SCAN": 7.77, "r²SCAN+rVV10": 7.6, "PBEsol": 7.34, "RPBE": 8.46}], "agreement": {"margin": 0.2, "all methods": {"on_each_member's_sign": {"agree": 4, "disagree": 0}, "on_each_pair's_order": {"agree": 6, "disagree": 0}}, "r²SCAN+rVV10 against r²SCAN": {"on_each_member's_sign": {"agree": 4, "disagree": 0}, "on_each_pair's_order": {"agree": 6, "disagree": 0}, "mean_difference": -0.165, "mean_absolute_difference_as_percent_of_the_mean_size": 2.2, "mean_absolute_difference_in_changes_between_members_as_percent_of_their_mean_size": 1.5}, "PBEsol against r²SCAN": {"on_each_member's_sign": {"agree": 4, "disagree": 0}, "on_each_pair's_order": {"agree": 6, "disagree": 0}, "mean_difference": -0.392, "mean_absolute_difference_as_percent_of_the_mean_size": 5.3, "mean_absolute_difference_in_changes_between_members_as_percent_of_their_mean_size": 7.2}, "RPBE against r²SCAN": {"on_each_member's_sign": {"agree": 4, "disagree": 0}, "on_each_pair's_order": {"agree": 6, "disagree": 0}, "mean_difference": 0.64, "mean_absolute_difference_as_percent_of_the_mean_size": 8.7, "mean_absolute_difference_in_changes_between_members_as_percent_of_their_mean_size": 13.2}}}]}